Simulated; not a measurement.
{"reaction": "MoCp2 + C6H5OH → MoH(OC6H5)Cp2", "site": "C6H5OH stands for a phenolic hydroxyl. The surface is an oxidised carbon mask, or a resist.", "fragment": "MoCp2 is a fragment of the precursor MoH2Cp2, and the cost of making it is left out.", "what": "Oxidative addition. It breaks H–O, and makes Mo–H and Mo–O.", "abbreviations": {"Cp": "cyclopentadienyl, C5H5"}, "about": "In area-selective deposition, unwanted growth often starts at a few sites or flaws of the surface that should stay bare. This is one first reaction at such a site, of a precursor, a fragment of one, an inhibitor, a co-reactant or a by-product. The second reactant is a small molecule that stands for one site of a surface, and its other groups only cap the bonds that would go on into the solid. It's free in the gas, so it lacks the solid's stiffness, crowding and neighbouring sites, and a cap that bends round and binds can set a value or a trend. Each molecule is taken as a monomer, though some dimerise, as many of Al's do. The entropies and rates are those of two free molecules, so they don't give a chance of sticking to a surface. The reaction was listed by rule, so the same pair may react faster in another way, and its molecules may never have been made. A complex may be held by a cap, and needn't be the lowest. Formulas show which atoms were joined at the start, and no multiple bonds.", "method": {"program": "PySCF 2.15.1, in Gaussian basis sets with density fitting. Elements beyond Kr have scalar-relativistic core potentials, and lighter ones no relativity.", "search": "The learned potential OrbMol-v2 searched each molecule's shapes, conformers and spins. It sought the path from random guesses with the bonds half made, and by drawing the free molecules together, and followed each saddle down on both sides. Isomers of one complex are taken to interconvert freely.", "structures": "The lowest few forms of each molecule and the lowest path's saddles were relaxed in ωB97X-D3(BJ), in def2-TZVP with def2-SVP on C and H. So were that path's intermediates, and the reactants' complex and the deepest one where the potential binds them by over 34 kJ/mol, in one whole spin. That functional also gave the harmonic vibrations (by finite differences), the dipoles, the Mayer bond orders and the Hirshfeld charges, whose free atoms are spherical, spin-restricted Hartree–Fock ones.", "energies": "Single points on those structures in def2-TZVPD, with no counterpoise correction. ωB97M-V is the main method, and each molecule has the spin that is lowest in it. Open shells are unrestricted, and so is a singlet saddle, pair's complex or molecule with a partly filled d shell, where ωB97X-D3(BJ) finds that lower. Those states were tested for stability only in that functional, from which the others start. The d⁰ molecules of Cr, Ru and Os were tested too, unless a doubt says otherwise, but are taken as open shells only where all four functionals prefer that by 8 kJ/mol or more, since exact exchange favours it. Other singlet molecules are restricted and untested. r²SCAN has no exact exchange, and usually puts barriers too low. Spin–orbit coupling is left out, but for the levels of free O, OH and halogen atoms, which are from separate first-order PBE0 runs in our DFT code.", "thermal_terms": "Ideal gases at 1 bar, of rigid rotors with unscaled harmonic vibrations, each in one conformer. The entropy of modes under about 100 cm⁻¹ is damped by Grimme's formula. All the methods share these terms.", "rates": "Transition-state theory from the free reactants over each saddle, with Eckart's tunnelling. That is in series with their meeting, as hard spheres 5 Å across, and with the products' parting, by detailed balance with such a meeting (or for a single product, with its falling apart at kT/h). They're forward rates, in the limit of high pressure, with any complex in a steady state. An error of 10 kJ/mol changes one eightfold at 300 °C. The shared entropies' error can be tenfold too, and isn't in the spread."}, "known_errors": ["Against measurements on small molecules, ωB97M-V missed three of our five marks. Its reaction enthalpies are off by 7 kJ/mol on average (8%) in 27 cases with no transition metal, which passed, and by 20 (24%) in 14 with one, which missed. Its 16 rates of abstraction are off threefold on average, which passed. Its 12 other rates are off twentyfold, and their changes between like cases by 106%, which missed. The worst are its only two of transition metals: Ti(NMe2)4 with NH3 is ten million times too slow, for no known reason, and Fe(CO)4 with H2, which changes spin, 20,000 times too fast. Its 20 activation energies are off by 7 kJ/mol (42%), which missed. In that order CCSD(T), which lacks that Ti case, is off by 6%, 16%, elevenfold, eightfold and 21%. Four more cases have no calculated rate. Nearly all the rates are of silanes and germanes, and none is of Mo, W, Ru, Rh or Ir, nor of an exchange between centres, a silylation, an addition to an oxo or a transfer of O.", "In 47 random cases with a rate, most of them small, a separate search from other random starts gave one over ten times higher in 1 (2%), by 300,000 times, and over ten times lower in 2.", "DFT refines only the potential's lowest saddle for a stage, unless that fails. ", "No site's model was checked against a measurement on a surface. So a small difference between two sites may be chance."], "molecules": {"MoCp2": {"spin": "triplet", "other_spins_over_it_kJ_mol": {"singlet, as one determinant that mixes spins (⟨S²⟩ is 0.99 in ωB97M-V), so the pure spin's gap can be twice this": {"ωB97M-V": 22.6, "PW6B95-D3(BJ)": 20.4, "PBE0-D3(BJ)": 22.7, "r²SCAN-D4": 25.3}}, "charges_e": ["Mo +0.36"], "dipole_D": 0.05, "symmetry_number": 10}, "C6H5OH": {"spin": "singlet", "reacting_bonds": ["H–O 0.96 Å, order 0.96"], "dipole_D": 1.35, "symmetry_number": 1}, "MoH(OC6H5)Cp2": {"spin": "singlet", "reacting_bonds": ["Mo–H 1.65 Å, order 0.82", "Mo–O 2.07 Å, order 0.65"], "charges_e": ["Mo +0.49"], "dipole_D": 4.62, "symmetry_number": 1}}, "the_parted_bond_in_the_product": "H–O 2.31 Å, order 0.00", "reaction_enthalpy_at_298_K_kJ_mol": {"ωB97M-V": -100.1, "PW6B95-D3(BJ)": -112.5, "PBE0-D3(BJ)": -103.2, "r²SCAN-D4": -126.2, "range": "26.1 kJ/mol, 24% of their mean size", "signs": "agree"}, "of_which_zero_point_kJ_mol": 6.4, "reaction_entropy_at_298_K_J_mol_K": -200.3, "ωB97M-V_reaction_free_energy_at_1_bar_kJ_mol": {"100 °C": -25.1, "200 °C": -4.7, "300 °C": 15.6, "400 °C": 35.7}, "paths": [{"whole_spin": "singlet", "tries": 224, "path": "The lowest found. A lower one may exist.", "stages": [{"saddle_between": "the reactants' complex and the product, by descents on the potential, whose saddle is like this one", "imaginary_mode_cm-1": "1343i", "enthalpy_over_the_free_reactants_at_298_K_kJ_mol": {"ωB97M-V": 41.7, "PW6B95-D3(BJ)": 28.0, "PBE0-D3(BJ)": 33.6, "r²SCAN-D4": 15.4, "range": "26.3 kJ/mol, 89% of their mean size", "signs": "agree"}, "of_which_zero_point_kJ_mol": -2.1, "entropy_at_298_K_J_mol_K": -197.9, "parting": ["H–O 1.27 Å, order 0.39"], "forming": ["Mo–H 1.78 Å, order 0.47", "Mo–O 2.26 Å, order 0.28"], "charge_on_the_first_reactants_atoms_e": 0.16, "structure_Å": "Mo 0.00 0.00 0.00; C -0.51 1.78 -1.23; H -1.15 1.74 -2.11; C -0.92 2.09 0.10; H -1.92 2.34 0.43; C 0.26 2.11 0.91; H 0.28 2.26 1.99; C 1.40 1.83 0.12; H 2.44 1.82 0.46; C 0.92 1.62 -1.21; H 1.55 1.43 -2.08; C -0.54 -1.32 -1.72; H -1.13 -0.98 -2.57; C -1.05 -1.96 -0.55; H -2.09 -2.20 -0.34; C 0.08 -2.29 0.27; H 0.01 -2.71 1.27; C 1.28 -1.88 -0.36; H 2.29 -2.05 0.00; C 0.89 -1.27 -1.60; H 1.58 -0.88 -2.35; O -0.83 -0.43 2.05; H -1.47 -0.15 0.99; C -1.06 0.44 3.06; C -0.07 0.62 4.04; H 0.87 0.08 3.94; C -0.30 1.49 5.11; H 0.48 1.63 5.87; C -1.51 2.19 5.21; H -1.68 2.88 6.04; C -2.49 2.00 4.24; H -3.44 2.54 4.31; C -2.28 1.13 3.17; H -3.05 0.97 2.41"}]}, {"whole_spin": "triplet", "tries": 200, "path": "The lowest found. A lower one may exist.", "stages": [{"saddle_between": "the reactants' complex and the product, by descents in DFT", "imaginary_mode_cm-1": "782i", "enthalpy_over_the_free_reactants_at_298_K_kJ_mol": {"ωB97M-V": 92.9, "PW6B95-D3(BJ)": 80.0, "PBE0-D3(BJ)": 77.4, "r²SCAN-D4": 52.8, "range": "40.1 kJ/mol, 53% of their mean size", "signs": "agree"}, "of_which_zero_point_kJ_mol": -6.1, "entropy_at_298_K_J_mol_K": -173.5, "parting": ["H–O 1.63 Å, order 0.15"], "forming": ["Mo–H 1.69 Å, order 0.67", "Mo–O 2.78 Å, order 0.22"], "charge_on_the_first_reactants_atoms_e": 0.48, "spin_on_them": 1.83, "structure_Å": "Mo 0.00 0.00 0.00; C 0.88 1.25 -1.72; H 0.77 0.94 -2.76; C -0.01 2.08 -0.99; H -0.95 2.49 -1.33; C 0.51 2.22 0.34; H 0.06 2.82 1.13; C 1.73 1.48 0.41; H 2.36 1.38 1.29; C 1.95 0.88 -0.86; H 2.80 0.23 -1.12; C -1.67 -1.59 -0.09; H -2.67 -1.33 -0.41; C -1.20 -1.53 1.26; H -1.80 -1.26 2.12; C 0.17 -1.93 1.26; H 0.82 -1.98 2.14; C 0.55 -2.23 -0.07; H 1.54 -2.56 -0.40; C -0.59 -2.03 -0.91; H -0.62 -2.18 -1.99; O -2.32 1.43 0.54; H -0.96 0.77 1.17; C -3.40 0.87 1.04; C -4.46 0.44 0.20; H -4.36 0.61 -0.88; C -5.60 -0.17 0.72; H -6.40 -0.49 0.05; C -5.73 -0.38 2.10; H -6.63 -0.86 2.51; C -4.71 0.05 2.95; H -4.80 -0.09 4.03; C -3.56 0.66 2.43; H -2.77 1.02 3.10"}]}], "rates": {"whole_spin": "singlet", "°C": [100, 200, 300, 400], "log10_rate_constant_cm3_per_molecule_and_s": {"ωB97M-V": [-22.1, -20.9, -20.1, -19.5], "PW6B95-D3(BJ)": [-20.2, -19.4, -18.9, -18.4], "PBE0-D3(BJ)": [-21.0, -20.0, -19.4, -18.8], "r²SCAN-D4": [-18.5, -18.1, -17.7, -17.4], "range": [3.6, 2.8, 2.4, 2.1]}, "ωB97M-V_log10_chance_per_collision": [-12.5, -11.4, -10.6, -10.0], "ωB97M-V_limited_at_300_°C_by": "a saddle", "ωB97M-V_tunnelling_factor_at_the_highest_saddle": [3.6, 2.1, 1.7, 1.4]}, "doubts": ["Some of these results are doubtful; see the notes after them."], "notes_on_the_results": {"doubts": ["The rate is the singlet path's, which the reactants in their lowest spins can reach only by a change of spin. That crossing wasn't calculated, and can make it far slower.", "The triplet path, which the reactants enter with no crossing, gives a log10 rate constant of -23.8 at 300 °C in ωB97M-V, which is what would remain if they never crossed on the way in."]}, "run_times": ["search over shapes, conformers and spins, with the learned potential OrbMol-v2, 2 runs (13 to 21 atoms): 37 to 271 s each on 4 vCPUs (AMD EPYC).", "ωB97X-D3(BJ) relaxations and vibrations, and single points in four functionals, in PySCF (21 atoms): 5,452 s on 8 vCPUs (AMD EPYC).", "ωB97X-D3(BJ) relaxations and vibrations, and single points in four functionals, in PySCF (13 atoms): 454 s on 4 vCPUs (Intel Xeon).", "search over shapes, conformers and spins, with the learned potential OrbMol-v2 (34 atoms): 280 s on 16 vCPUs (AMD EPYC).", "ωB97X-D3(BJ) relaxations and vibrations, and single points in four functionals, in PySCF (34 atoms): 10,011 s on 16 vCPUs (AMD EPYC).", "search for a reaction's path, with the learned potential OrbMol-v2, 4 runs (34 atoms): 1,677 to 2,710 s each on 16 vCPUs (AMD EPYC).", "ωB97X-D3(BJ) saddle search and vibrations, and single points in four functionals, in PySCF, 2 runs (34 atoms): 6,190 to 23,178 s each on 16 vCPUs (AMD EPYC)."]}